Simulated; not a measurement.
{"step": "Cu(Me-amd)* + H* → Cu* + HMe-amd*", "abbreviations": {"HMe-amd": "N,N'-dimethylacetamidine, C4H10N2", "Me-amd": "N,N'-dimethylacetamidinate, C4H9N2"}, "face": "θ-CuAl₂(101)", "method": "r²SCAN+rVV10 single points in two plane-wave PAW programs, our DFT code and VASP 6.6.1 (at 600 eV, mostly on its GW or hard potentials, with real-space projectors and from a rough start in RPBE), on a saddle and the minima on its two sides, as rev-vdW-DF2 made them from a learned potential's path. They share the slab of 72 atoms, the k-mesh and the smearing. Both values are without spin, so that they can be compared. rev-vdW-DF2 found no moment at the saddle, though r²SCAN may have a lower, magnetic state. The minima needn't be the lowest states of the reactants and products, and a star marks what is adsorbed. This tests the programs, and says nothing of the functional's own error.", "bonded": {"before": "Cu to 5 Al and 1 Cu; N to 1 Al; H to 1 Al and 1 Cu", "top": "Cu to 5 Al and 1 Cu; N to 1 Al; H to 1 Cu", "after": "Cu to 5 Al and 2 Cu; N to 1 Al"}, "top_above_the_minimum_before_it_eV": {"our DFT code": 1.138, "VASP": 1.134, "difference": "0.004 eV, 0.4% of their mean size"}, "top_above_the_minimum_after_it_eV": {"our DFT code": 0.765, "VASP": 0.75, "difference": "0.015 eV, 2.0% of their mean size"}, "run_times": ["r²SCAN+rVV10 single point on a slab in our DFT code, with a search for lower electronic states, 3 runs (89 atoms): 182 to 253 s each on 16 vCPUs (AMD EPYC, Intel Xeon)."]}